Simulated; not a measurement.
{"material": "Pnma HfSi(001) on Fm-3m CeO₂(111)", "family": "metals on semiconductors and insulators", "design": {"substrate": "CeO2", "film": "HfSi", "fit": 1}, "method": "One abrupt interface between two stoichiometric slabs in vacuum, at 0 K, with the film strained to the substrate. Each crystal was relaxed beforehand in r²SCAN+rVV10 in VASP. The learned potential PET-MAD ranked its faces and endings, and with D3 chose the arrangement, and but for a ferromagnet set the film's thinning and inner displacements and each slab's far face, which DFT holds as they are. r²SCAN+rVV10 in our DFT code (PAW, 480 eV, dipole correction) relaxed up to 6 Å on each side of the interface, and the same atoms of each slab alone, for up to three pairs of endings. The values are those of the pair with the highest work of separation less what its two cuts cost in the potential. Band edges are those of the unstrained bulk crystals in HSE06, plus any spin–orbit shift from r²SCAN in VASP, lined up by the atoms' potentials in each slab's middle, and followed to the interface along any field there.", "check_against_measurements": {"summary": "The barriers were compared with published measurements on 249 pairs, whatever face was measured and with a pair's two barriers related by its measured gap, and were 0.45 eV off for electrons and 0.53 for holes (root mean square), with the largest misses on wide gaps. Their differences between two substrates under one metal beat predicting none, though for electrons only narrowly without the gaps of over 5 eV, but those between two metals on one substrate didn't: they were 0.44 eV off against 0.38, though 70% of those measured at 0.2 eV or more had the right sign. The works were compared with those of 62 pairs, mostly from liquid drops on ceramics or glass and then raised by 28% (the median by which the solid metals' calculated surface energies exceed their liquids' measured surface tensions), and were 0.76 J/m² too high on average, most of all on nitrides, SiC and diamond, and their differences were worse than predicting none (1.04 against 0.54 J/m²). The dipole is unchecked. Where two metals' barriers were calculated to differ by 0.65 eV or more, the measured difference was typically a third of that, so a ranking of metals is the calculation's, and may not hold in real contacts. The 25 electron barriers that were calculated at 0.6 eV or less, with 1.5 eV or more for holes, were 0.5 eV too low on average. About a fifth of the library was added after this comparison: most of its magnets, ordered alloys and semimetals, every crystal of over 24 atoms, and those with Pr, Nd or a noble gas. Eleven electron barriers with those metals, seven of them Cr's, were then 0.77 eV off, or 0.43 without Cr on BN, which was 2.2 eV too low. Three more were stopped unfinished.", "properties": {"electron barrier": {"bar": "missed, with an error in a change of substrate of 0.63 eV, against a bar of 0.40 and 1.31 for predicting no change", "least_change_taken_as_resolved": "0.65 eV"}, "hole barrier": {"bar": "missed, with an error in a change of substrate of 0.80 eV, against a bar of 0.40 and 1.71 for predicting no change", "least_change_taken_as_resolved": "0.8 eV"}}, "failed": {"a barrier's change between two metals on one substrate": "an error of 0.44 eV, against a bar of 0.40 and 0.38 for predicting no change", "work of separation": "an error in a change of 1.04 J/m², against a bar of 0.45 and 0.54 for predicting no change"}}, "known_limit": "Against measurements of liquid metals on crystals with a gap, this method's works of separation did worse than predicting no change. They are those of ideal, clean faces, and can be many times the measured ones, above all on diamond, SiC and nitrides.", "warnings": ["Nothing tests whether the two crystals would react, or whether this interface could be grown. Other faces, endings or oxygen contents can give very different values."], "caution": "Some of these results are doubtful; see the notes after them.", "substrate": {"formula": "CeO2", "space_group": "Fm-3m", "lattice_lengths_A": [5.422, 5.422, 5.422], "face": "(111)", "cells_in_the_ending": 1, "outer_planes_before_relaxing": "O, Ce at 0.8 Å, O at 1.6 Å", "hse06_gap_eV": 3.48, "spin_orbit_coupling_included": true, "bare_ionisation_energy_eV": 7.22, "bare_electron_affinity_eV": 3.74}, "film": {"formula": "HfSi", "space_group": "Pnma", "lattice_lengths_A": [6.853, 3.761, 5.218], "face": "(001)", "cells_in_the_ending": 1, "outer_planes_before_relaxing": "HfSi, HfSi at 1.3 Å, HfSi at 2.6 Å", "bare_work_function_eV": 3.77}, "fit": "1 cell of HfSi(001) on 2 of CeO₂(111), with [010] along [10-1], in 25.5 Å² and 56 atoms; the film is strained by +1.9% and −3.1% in the plane and +0.2% along its normal", "values": {"electron_barrier_eV": 0.73, "hole_barrier_eV": 2.74, "work_of_separation_J_per_m2": 2.35, "shortest_distance_across_A": 1.73, "interface_dipole_eV": -0.7}, "standard_errors": {"electron_barrier_eV": 0.2, "hole_barrier_eV": 0.2}, "definitions": {"electron_barrier_eV": "The substrate's conduction edge less the Fermi level.", "hole_barrier_eV": "The Fermi level less the substrate's valence edge.", "work_of_separation_J_per_m2": "The energy to part the interface into two relaxed slabs, with the film still strained.", "shortest_distance_across_A": "The shortest distance between an atom of the substrate and one of the film.", "interface_dipole_eV": "How far joining raises the film's levels against the substrate's, from where a common vacuum level puts them.", "standard_errors": "Rough allowances for tied endings, a field in a slab or charge in r²SCAN's bands. They aren't statistical, and leave out the method's own error."}, "search": ["the learned potential PET-MAD, with D3's dispersion, relaxed 32 placings, and has a work of separation of 2.69 J/m² for this one", "CeO₂ ends, before relaxing and in one cell of its face, in O, Ce at 0.8 Å, O at 1.6 Å", "HfSi ends, before relaxing and in one cell of its face, in HfSi, HfSi at 1.3 Å, HfSi at 2.6 Å"], "other_endings": [], "bonding": "shortest distance across 1.73 Å (Si–O, the film's atom first); contacts within 1.17 times their covalent radii and 0.7 Å of both atoms' shortest: Si–O 3.9 per nm² at 1.73 Å, Hf–O 3.9 per nm² at 1.97 Å, Hf–Ce 3.9 per nm² at 4.35 Å", "structure": {"cell_A": [[3.834, 0.0, 0.0], [0.0, 6.641, 0.0], [0.0, 0.0, 44.8]], "symbols": "O Ce O O Ce O O Ce O O Ce O O Ce O O Ce O O Ce O O Ce O O Ce O O Ce O O Ce O O Ce O Hf Si Si Hf Hf Si Si Hf Hf Si Si Hf Hf Si Si Hf Hf Si Si Hf", "substrate_atoms": 36, "positions_from_the_learned_potential_A": [[0.0, 0.0, 6.9], [1.92, 1.11, 7.66], [0.0, 2.21, 8.46], [1.92, 1.11, 9.98], [3.83, 2.22, 10.77], [0.0, 6.64, 11.55], [0.0, 2.21, 13.11], [0.0, 0.0, 13.89], [1.92, 1.11, 14.68], [0.0, 0.0, 16.24], [1.92, 1.11, 17.02], [0.0, 2.21, 17.81], [1.92, 1.1, 19.41], [3.83, 2.21, 20.12], [0.0, 6.64, 21.03], [3.83, 2.2, 22.59], [3.83, 6.64, 23.28], [1.92, 1.08, 24.38], [1.92, 3.32, 6.9], [0.0, 4.43, 7.66], [1.92, 5.54, 8.46], [0.0, 4.43, 9.98], [1.92, 5.54, 10.77], [1.92, 3.32, 11.55], [1.92, 5.53, 13.11], [1.92, 3.32, 13.89], [0.0, 4.43, 14.68], [1.92, 3.32, 16.24], [0.0, 4.43, 17.02], [1.92, 5.53, 17.81], [0.0, 4.43, 19.41], [1.92, 5.54, 20.13], [1.92, 3.32, 20.99], [1.92, 5.54, 22.6], [1.91, 3.32, 23.2], [0.0, 4.42, 24.32], [0.0, 0.43, 37.79], [1.92, 5.31, 37.9], [1.92, 2.06, 36.84], [0.0, 3.94, 36.66], [1.92, 6.24, 35.29], [0.0, 1.48, 35.27], [0.0, 4.78, 34.08], [1.92, 2.91, 34.05], [0.0, 0.59, 32.71], [1.92, 5.35, 32.65], [1.92, 2.03, 31.49], [0.0, 3.91, 31.43], [1.92, 6.22, 30.09], [0.0, 1.46, 30.09], [0.0, 4.78, 28.86], [1.92, 2.88, 28.83], [0.01, 0.64, 27.55], [1.92, 5.36, 27.38], [1.93, 1.84, 25.96], [0.01, 3.82, 26.2]], "relaxed_positions_A": [[0.0, 0.0, 6.9], [1.92, 1.11, 7.66], [0.0, 2.21, 8.46], [1.92, 1.11, 9.98], [3.83, 2.22, 10.77], [0.0, 6.64, 11.55], [0.0, 2.21, 13.11], [0.0, 0.0, 13.89], [1.92, 1.11, 14.68], [0.0, 0.0, 16.24], [1.92, 1.11, 17.02], [0.0, 2.21, 17.81], [1.92, 1.1, 19.4], [3.83, 2.2, 20.13], [0.0, 6.63, 21.03], [3.83, 2.2, 22.6], [3.83, 6.62, 23.29], [1.92, 1.07, 24.39], [1.92, 3.32, 6.9], [0.0, 4.43, 7.66], [1.92, 5.54, 8.46], [0.0, 4.43, 9.98], [1.92, 5.54, 10.77], [1.92, 3.32, 11.55], [1.92, 5.53, 13.11], [1.92, 3.32, 13.89], [0.0, 4.43, 14.68], [1.92, 3.32, 16.24], [0.0, 4.43, 17.02], [1.92, 5.53, 17.81], [0.0, 4.43, 19.4], [1.92, 5.54, 20.14], [1.92, 3.32, 20.99], [1.92, 5.53, 22.62], [1.92, 3.32, 23.2], [0.0, 4.4, 24.36], [0.0, 0.47, 37.84], [1.92, 5.35, 37.95], [1.92, 2.11, 36.9], [0.0, 3.99, 36.71], [1.92, 6.29, 35.34], [0.0, 1.53, 35.33], [0.0, 4.83, 34.14], [1.92, 2.96, 34.1], [0.0, 0.63, 32.77], [1.92, 5.4, 32.71], [1.92, 2.08, 31.55], [0.0, 3.95, 31.49], [1.92, 6.26, 30.12], [0.0, 1.5, 30.12], [0.0, 4.83, 28.9], [1.92, 2.94, 28.88], [0.0, 0.7, 27.58], [1.92, 5.4, 27.39], [1.92, 1.83, 25.95], [0.0, 3.77, 26.23]], "largest_force_eV_per_A": 0.05}, "notes_on_the_results": {"warnings": ["The Fermi level has reached r²SCAN's own conduction band, whose carriers hold it back, so the barriers are less sure. The edges are read just behind the relaxed atoms."]}, "run_times": ["structure search with the learned potential PET-MAD and D3 (56 atoms): 93 s on 16 vCPUs (AMD EPYC).", "r²SCAN+rVV10 potentials and edges of a bulk crystal in our DFT code (3 atoms): 14 s on 16 vCPUs (AMD EPYC).", "HSE06 band edges of a bulk crystal in our DFT code (3 atoms): 74 s on 16 vCPUs (AMD EPYC).", "r²SCAN+rVV10 relaxation of a slab in our DFT code, 2 runs (36 to 56 atoms): 107 to 973 s each on 16 vCPUs (AMD EPYC).", "r²SCAN+rVV10 single point of a slab in our DFT code, 2 runs (36 to 56 atoms): 110 to 1,511 s each on 16 vCPUs (AMD EPYC, Intel Xeon).", "r²SCAN+rVV10 relaxation of a slab in our DFT code (20 atoms): 29 s on 16 vCPUs (AMD EPYC).", "r²SCAN+rVV10 single point of a slab in our DFT code (20 atoms): 16 s on 16 vCPUs (AMD EPYC)."]}